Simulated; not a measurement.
{"material": "amorphous Ge₁₅Se₆₃.₈S₂₁.₂", "family": "chalcogenide glasses", "design": {"Ge": 15, "As": 0, "Sb": 0, "Si": 0, "Ga": 0, "chalcogens": {"Se": 75, "S": 25}}, "nominal_atomic_percent": {"Ge": 15, "Se": 63.75, "S": 21.25}, "method": "One small cell of this glass, which a learned potential quenched from the melt. r²SCAN-D3 in the DFT code relaxed the atoms without spin, in a cell whose volume the potential had set, and HSE06 was run on the result. A gap lies between a cell's highest filled and lowest empty levels at Γ. The gap without tail states leaves about four orbitals per hundred atoms out of each band. The formation energy is from the elements' crystals, with no correction. The quench is many orders of magnitude faster than any real melt's, and the glass has no hydrogen or pores, so a deposited film may be denser or lighter. This composition may crystallise or unmix when it is really melted. In tests r²SCAN-D3 lowered the potential's resting cells by 20 to 75 meV/atom, so the potential's structures are approximate.", "check_against_measurements": "None of these values has been checked against measurements.", "atoms_in_the_cell": {"Ge": 12, "S": 17, "Se": 51}, "shows_crystalline_order": false, "formation_energy_ev_per_atom": -0.061, "r2scan_gap_ev": 1.493, "r2scan_gap_without_tail_states_ev": 1.905, "hse06_gap_ev": 2.123, "hse06_gap_without_tail_states_ev": 2.551, "relaxation": {"converged": true, "steps": 46, "energy_change_ev": -3.319, "largest_force_left_ev_per_angstrom": 0.042}, "structure_from_the_learned_potential": {"cubic_cell_side_angstrom": 13.595, "positions_angstrom": {"Ge": [[11.22, 7.547, 6.689], [8.125, 1.487, 13.441], [7.184, 2.266, 5.423], [6.548, 7.519, 2.821], [8.084, 12.494, 12.147], [10.025, 9.939, 12.006], [0.233, 6.014, 6.025], [5.621, 0.613, 3.399], [8.929, 4.892, 7.331], [2.208, 11.794, 11.572], [12.899, 11.402, 13.397], [4.094, 5.61, 1.668]], "S": [[11.131, 0.912, 3.475], [5.291, 8.59, 1.273], [7.807, 0.765, 3.863], [4.46, 5.102, 13.09], [9.192, 7.115, 7.49], [9.888, 11.906, 10.994], [6.319, 11.622, 8.113], [11.766, 10.652, 8.273], [3.329, 9.976, 10.869], [1.683, 12.691, 5.651], [11.157, 10.115, 0.333], [8.506, 13.035, 0.686], [2.68, 4.105, 2.549], [5.97, 5.375, 2.857], [3.481, 7.774, 1.864], [7.446, 0.889, 11.383], [12.577, 12.464, 7.696]], "Se": [[7.849, 9.068, 12.545], [11.35, 6.674, 12.034], [3.905, 6.229, 5.831], [13.482, 11.516, 11.115], [11.232, 0.358, 8.65], [6.41, 2.756, 0.856], [12.034, 2.9, 3.891], [2.386, 3.65, 7.895], [7.94, 12.802, 7.191], [4.933, 0.899, 1.132], [4.744, 12.094, 3.991], [9.252, 4.714, 0.667], [2.7, 1.64, 11.971], [3.24, 5.834, 8.069], [3.384, 6.721, 12.058], [6.395, 10.872, 12.021], [10.167, 2.689, 13.467], [1.61, 10.472, 5.829], [4.882, 2.394, 4.804], [8.872, 7.545, 2.302], [3.085, 0.021, 10.317], [6.126, 8.566, 4.905], [11.801, 6.256, 4.791], [9.115, 5.969, 12.278], [5.708, 8.098, 8.614], [1.992, 7.253, 4.964], [12.868, 13.35, 2.77], [8.405, 4.296, 5.093], [1.696, 5.607, 10.846], [13.131, 7.074, 8.034], [6.946, 6.521, 9.885], [0.796, 5.259, 2.431], [7.425, 9.707, 8.297], [3.357, 9.999, 7.336], [0.494, 2.294, 11.522], [7.006, 4.463, 8.693], [12.899, 3.58, 1.738], [2.509, 12.896, 3.634], [11.141, 8.455, 10.511], [2.037, 9.368, 9.195], [11.1, 9.902, 6.279], [11.194, 1.988, 6.941], [9.496, 9.386, 3.672], [12.616, 0.079, 0.438], [1.142, 10.4, 0.932], [0.807, 3.702, 6.164], [10.872, 3.884, 8.286], [0.518, 4.411, 12.533], [7.353, 1.475, 7.676], [7.472, 10.427, 4.295], [2.732, 12.054, 0.294]]}}, "structure_relaxed_by_dft": {"cubic_cell_side_angstrom": 13.595, "positions_angstrom": {"Ge": [[11.409, 7.456, 6.581], [8.227, 1.316, 13.298], [6.902, 2.183, 5.57], [6.59, 7.377, 2.643], [8.105, 12.357, 11.995], [10.282, 10.01, 12.396], [0.351, 5.915, 5.906], [5.519, 0.462, 3.465], [8.928, 4.93, 7.416], [2.395, 11.708, 11.734], [13.224, 11.457, 0.178], [4.309, 5.324, 1.196]], "S": [[10.982, 1.334, 2.959], [5.309, 8.349, 1.052], [7.644, 0.559, 4.192], [5.076, 5.08, 12.69], [9.292, 7.133, 7.121], [10.088, 11.799, 11.105], [6.421, 11.876, 8.99], [11.473, 10.614, 8.311], [3.332, 9.92, 10.76], [2.093, 0.186, 5.988], [11.339, 10.421, 0.73], [8.485, 12.87, 0.542], [2.814, 3.797, 1.905], [6.056, 5.218, 2.614], [3.549, 7.402, 1.575], [7.512, 0.752, 11.242], [11.762, 12.572, 8.186]], "Se": [[8.12, 9.367, 13.265], [11.03, 6.707, 12.811], [3.812, 5.638, 5.302], [0.04, 11.859, 11.466], [9.697, 13.56, 7.884], [6.628, 2.566, 0.923], [11.691, 3.354, 3.423], [1.994, 3.586, 7.774], [5.345, 13.348, 7.755], [5.125, 0.766, 1.137], [4.372, 12.026, 3.931], [9.369, 4.329, 0.785], [2.435, 1.54, 12.523], [4.166, 4.752, 7.388], [3.829, 6.629, 11.708], [6.729, 10.489, 11.694], [10.248, 2.527, 13.145], [1.175, 12.115, 7.03], [4.681, 2.267, 4.744], [8.93, 7.589, 2.12], [3.439, 0.122, 10.968], [6.16, 8.398, 4.74], [12.112, 6.577, 4.497], [8.736, 5.907, 12.818], [5.89, 8.37, 8.435], [2.23, 7.352, 5.615], [12.6, 13.47, 3.23], [7.954, 4.307, 5.32], [2.401, 5.487, 10.268], [12.987, 6.462, 8.036], [7.328, 7.217, 9.981], [1.129, 5.193, 2.418], [7.174, 10.17, 7.722], [3.052, 10.62, 7.229], [0.562, 2.383, 11.309], [7.285, 5.033, 9.218], [12.791, 4.326, 1.497], [2.294, 13.136, 3.867], [11.229, 8.249, 11.105], [2.188, 9.349, 8.969], [11.838, 9.761, 6.213], [10.426, 1.689, 6.498], [9.49, 9.155, 3.845], [13.548, 0.032, 1.083], [1.288, 9.969, 0.962], [0.968, 3.613, 5.71], [10.894, 3.585, 7.812], [0.63, 4.667, 11.653], [6.859, 1.585, 7.862], [7.452, 10.244, 4.026], [3.045, 11.418, 0.413]]}}, "run_times": ["a learned potential's quench at 0.5 K/ps in LAMMPS, 4 melts to a run, 4 runs (400 atoms): 5,446 to 5,536 s each on 4 vCPUs (AMD EPYC).", "a learned potential's quench of 6 small cells in LAMMPS (80 atoms): 241 s on 4 vCPUs (AMD EPYC).", "r²SCAN-D3 relaxation, 6 runs (80 atoms): 220 to 1,213 s each on 16 vCPUs (AMD EPYC, Intel Xeon).", "r²SCAN-D3 single point, 6 runs (80 atoms): 9 to 20 s each on 16 vCPUs (AMD EPYC, Intel Xeon).", "HSE06 single point, 6 runs (80 atoms): 24 to 80 s each on 16 vCPUs (AMD EPYC, Intel Xeon)."]}